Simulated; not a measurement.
{"formula": "NaAtO2F2", "space_group": "Cmcm", "property": "Bader charges", "method": {"name": "r²SCAN, with Bader's analysis of the density", "program": "our DFT code", "known_error": "In our tests on over 100 crystals, our DFT code's and VASP's mean charges of an element differed by 0.01 e in the median, and by about 0.3 e at most, in perchlorates, where our DFT code's match a calculation with all the electrons."}, "notes": ["A Bader charge is not an oxidation state: in a salt it's usually smaller, and in an alloy it also counts how the atoms share the space.", "Our own script averages the atoms' charges, and gives any maximum of the density on a bond between two like atoms of a non-metal or metalloid to those atoms.", "The values leave out spin–orbit coupling.", "The remaining notes are on the crystal's structure and ground state.", "Nearly all the compounds of At from which the hull is built are copies of like elements' compounds, so a missing competing phase is likelier than usual.", "Spin–orbit coupling, left out unless a result names it, is strong in At. In our r²SCAN tests it raised four astatides' formation energies by 0.2 eV per At atom, lowered KAtF₄'s by as much, and narrowed the astatides' gaps by up to 0.9 eV.", "The gap in r²SCAN is typically 20 to 30% too narrow, by our tests.", "With spin–orbit coupling a gap in r²SCAN is usually too narrow, so it needn't be nearer the real one than the gap without."], "values": {"mean_charges_e": {"Na": 0.91, "At": 2.86, "O": -1.13, "F": -0.75}, "mean_basin_volumes_Å3": {"Na": 8.2, "At": 16.7, "O": 17.6, "F": 16.7}}, "structure": {"cell": {"a": 7.19, "b": 7.287, "c": 7.139}, "sites": [["Na", "4a", 0, 0, 0], ["At", "4c", 0, 0.4871, 0.25], ["O", "8f", 0, 0.3141, 0.0477], ["F", "8g", 0.2057, 0.979, 0.25]], "relaxed_in": "r²SCAN", "starting_structure": "a guess, made by putting other elements into another crystal's structure, with its cell estimated from like compounds, by learned potentials and a fit to DFT's volumes"}, "ground_state": {"method": "r²SCAN", "program": "our DFT code", "energy_above_hull_meV_per_atom": 0, "magnetic_order": "none"}, "run_times": {"this_property": ["Our DFT code, r²SCAN single point with Bader charges (12 atoms, 216 k-points): 18 s on 4 vCPUs (Intel Xeon)."]}}